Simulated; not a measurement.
{"material": "Fd-3m HfW₂(110) on Ia-3 Y₂O₃(110)", "family": "metals on semiconductors and insulators", "design": {"substrate": "Y2O3", "film": "HfW2", "fit": 1}, "method": "One abrupt interface between two stoichiometric slabs in vacuum, at 0 K, with the film strained to the substrate. Indices are on the axes of each space group's standard setting. Each crystal was relaxed beforehand in r²SCAN+rVV10 in VASP. The learned potential PET-MAD ranked its faces and endings, and with D3 chose the arrangement, and but for magnetic metals and some other magnets set the film's thinning and inner displacements and each slab's far face, which DFT holds as they are. r²SCAN+rVV10 in our DFT code (PAW, 480 eV, dipole correction) relaxed up to 6 Å on each side of the interface, and the same atoms of each slab alone, for up to three pairs of endings. The values are those of the pair with the highest work of separation less the cost of its two cuts, which is the potential's less what the bare slabs gain in DFT. Band edges are those of the unstrained bulk crystals in HSE06, plus any spin–orbit shift from r²SCAN in VASP, lined up by the atoms' potentials in each slab's middle, and followed to the interface along any field there.", "check_against_measurements": {"summary": "The barriers were compared with published measurements on 249 pairs, whatever face was measured and with a pair's two barriers related by its measured gap, and were 0.45 eV off for electrons and 0.53 for holes (root mean square), with the largest misses on wide gaps. Their differences between two substrates under one metal beat predicting none, though for electrons only narrowly without the gaps of over 5 eV, but those between two metals on one substrate didn't: they were 0.44 eV off against 0.38, though 70% of those measured at 0.2 eV or more had the right sign. The works were compared with those of 62 pairs, mostly from liquid drops on ceramics or glass and then raised by 28% (the median by which the solid metals' calculated surface energies exceed their liquids' measured surface tensions), and were 0.76 J/m² too high on average, most of all on nitrides, SiC and diamond, and their differences were worse than predicting none (1.04 against 0.54 J/m²). The dipole is unchecked. Where two metals' barriers were calculated to differ by 0.65 eV or more, the measured difference was typically a third of that, so a ranking of metals is the calculation's, and may not hold in real contacts. The 25 electron barriers that were calculated at 0.6 eV or less, with 1.5 eV or more for holes, were 0.5 eV too low on average. About a fifth of the library was added after this comparison: most of its magnets, ordered alloys and semimetals, every crystal of over 24 atoms, and those with Pr, Nd or a noble gas. Eleven electron barriers with those metals, seven of them Cr's, were then 0.77 eV off, or 0.43 without Cr on BN, which was 2.2 eV too low. Three more were stopped unfinished.", "properties": {"electron barrier": {"bar": "missed, with an error in a change of substrate of 0.63 eV, against a bar of 0.40 and 1.31 for predicting no change", "least_change_taken_as_resolved": "0.65 eV"}, "hole barrier": {"bar": "missed, with an error in a change of substrate of 0.80 eV, against a bar of 0.40 and 1.71 for predicting no change", "least_change_taken_as_resolved": "0.8 eV"}}, "failed": {"a barrier's change between two metals on one substrate": "an error of 0.44 eV, against a bar of 0.40 and 0.38 for predicting no change", "work of separation": "an error in a change of 1.04 J/m², against a bar of 0.45 and 0.54 for predicting no change"}}, "known_limit": "Against measurements of liquid metals on crystals with a gap, this method's works of separation did worse than predicting no change. They are those of ideal, clean faces, and can be many times the measured ones, above all on diamond, SiC and nitrides.", "warnings": ["Only those faces of Y₂O₃ that have small cells were tried, so it may have one of lower energy.", "Nothing tests how far the two crystals would react in time, or whether this interface could be grown. Other faces, endings or oxygen contents can give very different values."], "substrate": {"formula": "Y2O3", "space_group": "Ia-3", "lattice_lengths_A": [10.585, 10.585, 10.585], "face": "(110)", "cells_in_the_ending": 1, "outer_planes_before_relaxing": "YO₃, Y₃O₂ at 0.4 Å, O at 0.6 Å, Y₃O₃ at 2.1 Å", "on_the_relaxed_bare_face": "each element's outermost atom lies at a depth of 0.0 Å for O and 0.2 Å for Y", "hse06_gap_eV": 5.68, "r2scan_rvv10_gap_without_spin_orbit_coupling_eV": 4.61, "spin_orbit_coupling_included": true, "bare_ionisation_energy_eV": 6.1, "bare_electron_affinity_eV": 0.42}, "film": {"formula": "HfW2", "space_group": "Fd-3m", "lattice_lengths_A": [7.558, 7.558, 7.558], "face": "(110)", "cells_in_the_ending": 1, "outer_planes_before_relaxing": "W₂, Hf₂W₂ at 1.3 Å, W₂ at 2.7 Å", "on_the_relaxed_bare_face": "each element's outermost atom lies at a depth of 0.0 Å for W and 1.2 Å for Hf", "note": "The lattice lengths are the unstrained crystal's, and the bare levels the strained film's.", "bare_work_function_eV": 3.71}, "fit": "2 cells of HfW₂(110) on 1 of Y₂O₃(110), with [1-12] along [1-1-1], in 79.2 Å² and 160 atoms; the film is strained by −1.0% and −1.0% in the plane and +0.7% along its normal", "values": {"electron_barrier_eV": 1.4, "hole_barrier_eV": 4.28, "work_of_separation_J_per_m2": 2.41, "shortest_distance_across_A": 1.94, "interface_dipole_eV": 1.89}, "standard_errors": {"work_of_separation_J_per_m2": 0.03, "electron_barrier_eV": 0.11, "hole_barrier_eV": 0.11, "interface_dipole_eV": 0.02}, "definitions": {"electron_barrier_eV": "The substrate's conduction edge less the Fermi level.", "hole_barrier_eV": "The Fermi level less the substrate's valence edge.", "work_of_separation_J_per_m2": "The energy to part the interface into two relaxed slabs, with the film still strained.", "shortest_distance_across_A": "The shortest distance between an atom of the substrate and one of the film.", "interface_dipole_eV": "How far joining raises the film's levels against the substrate's, from where a common vacuum level puts them.", "standard_errors": "Rough allowances for tied endings, a field in a slab, charge in r²SCAN's bands or a semimetal's gap on the k-mesh. They aren't statistical, and leave out the method's own error."}, "search": ["the learned potential PET-MAD, with D3's dispersion, relaxed 64 placings of 6 pairs of endings, and has a work of separation of 2.38 J/m² for this one", "Y₂O₃ ends, before relaxing and in one cell of its face, in YO₃, Y₃O₂ at 0.4 Å, O at 0.6 Å, Y₃O₃ at 2.1 Å", "HfW₂ ends, before relaxing and in one cell of its face, in W₂, Hf₂W₂ at 1.3 Å, W₂ at 2.7 Å"], "other_endings": ["in the same DFT with Y₂O₃ ending in Y₃O₃, YO₃ at 0.4 Å, YO₃ at 1.9 Å, Y₃O₂ at 2.2 Å, which ranks 0.06 J/m² behind: electron barrier 1.61 eV, hole barrier 4.07 eV, dipole +1.85 eV and work of separation 2.35 J/m², with a bare ionisation energy of 5.92 eV for Y₂O₃ and W–O nearest across (its joined cell's furthest atom, of O, moved 2.05 Å; less sure, for a rearranged joined cell)", "in the same DFT with Y₂O₃ ending in Y₃O₃, YO₃ at 0.4 Å, YO₃ at 1.9 Å, Y₃O₂ at 2.2 Å and HfW₂ ending in Hf₂W₂, W₂ at 1.3 Å, Hf₂W₂ at 2.7 Å, which ranks 0.20 J/m² behind: electron barrier 0.93 eV, hole barrier 4.75 eV, dipole +3.13 eV and work of separation 2.19 J/m², with a bare ionisation energy of 5.92 eV for Y₂O₃, a bare work function of 4.30 eV for HfW₂ and Hf–O nearest across (its joined cell's furthest atom, of Y, moved 0.52 Å)", "another pair of endings ties with the first, in this ranking or in the potential's alone, so its values could have come first"], "bonding": "shortest distance across 1.94 Å (W–O, the film's atom first); contacts within 1.17 times their covalent radii and 0.7 Å of both atoms' shortest: W–O 6.3 per nm² at 1.94–2.18 Å, W–Y 3.8 per nm² at 3.19–3.84 Å, Hf–Y 1.3 per nm² at 3.70 Å", "structure": {"cell_A": [[9.167, 0.0, 0.0], [-3.056, 8.643, 0.0], [0.0, 0.0, 44.8]], "symbols": "Y O O O Y Y O O O Y O Y O O Y Y O O Y O Y O O O Y Y O O O Y O Y O O Y Y O O Y O Y O O O Y Y O O O Y O Y O O Y Y O O Y O Y O O O Y Y O O O Y O Y O O Y Y O O Y O Y O O O Y Y O O O Y O Y O O Y Y O O Y O Hf Hf W W W W Hf Hf W W W W Hf Hf W W W W Hf Hf W W W W Hf Hf W W W W Hf Hf W W W W Hf Hf W W W W Hf Hf W W W W Hf Hf W W W W Hf Hf W W W W", "substrate_atoms": 100, "positions_from_the_learned_potential_A": [[1.74, 5.12, 7.0], [5.42, 8.01, 6.97], [5.15, 0.82, 6.96], [3.93, 5.14, 7.04], [4.38, 2.93, 7.2], [-1.75, 7.26, 7.22], [6.49, 3.27, 7.35], [2.05, 3.07, 7.29], [-0.43, 5.52, 7.17], [7.31, 1.18, 7.38], [-0.76, 8.55, 8.58], [4.39, 6.61, 8.58], [2.04, 6.4, 8.71], [-0.49, 2.27, 8.87], [-1.5, 4.28, 8.83], [1.5, 8.62, 8.9], [6.6, 6.33, 8.99], [4.02, 2.17, 9.23], [1.69, 2.01, 9.19], [6.79, 0.09, 9.24], [-1.33, 7.4, 10.6], [6.59, 3.25, 10.65], [4.07, 5.61, 10.63], [-0.47, 5.26, 10.73], [1.73, 5.68, 10.83], [7.82, 1.37, 10.81], [2.05, 3.47, 10.9], [0.84, 7.84, 10.97], [0.85, 0.79, 10.99], [4.4, 3.39, 11.05], [3.92, 8.64, 12.36], [7.44, 4.46, 12.44], [-2.33, 6.71, 12.44], [3.78, 1.84, 12.6], [4.58, 6.48, 12.68], [1.53, 2.16, 12.68], [-0.73, 2.48, 12.76], [2.33, 6.25, 12.92], [1.73, 8.5, 12.92], [5.25, 4.33, 13.0], [7.84, 0.94, 14.31], [2.19, 3.52, 14.39], [-0.86, 5.12, 14.39], [0.99, 0.85, 14.47], [-1.73, 7.28, 14.55], [4.38, 2.96, 14.55], [0.47, 7.7, 14.63], [5.12, 7.38, 14.71], [5.64, 1.08, 14.71], [1.33, 5.54, 14.79], [5.38, 4.23, 16.1], [1.33, 2.3, 16.18], [8.17, 2.12, 16.18], [2.58, 6.62, 16.34], [4.58, 0.0, 16.42], [-1.53, 4.32, 16.42], [3.53, 2.02, 16.5], [-2.06, 6.52, 16.66], [4.78, 6.34, 16.66], [0.73, 4.41, 16.74], [4.78, 3.1, 18.05], [0.47, 7.56, 18.13], [0.99, 1.27, 18.14], [5.64, 0.94, 18.21], [7.84, 1.36, 18.29], [1.73, 5.68, 18.29], [5.12, 7.79, 18.38], [6.97, 3.52, 18.45], [3.92, 5.13, 18.46], [-1.73, 7.7, 18.54], [0.87, 4.34, 19.89], [4.38, 0.14, 19.93], [3.81, 2.4, 19.96], [6.84, 6.15, 20.1], [1.54, 2.17, 20.11], [4.59, 6.48, 20.14], [2.34, 6.82, 20.29], [8.45, 1.94, 20.41], [-1.32, 4.18, 20.38], [2.17, 0.01, 20.46], [1.74, 5.26, 21.82], [5.28, 7.83, 21.9], [5.25, 0.81, 21.95], [4.03, 5.21, 21.99], [4.4, 3.01, 22.04], [-1.69, 7.26, 22.03], [6.62, 3.41, 22.17], [2.04, 3.07, 22.15], [-0.43, 5.4, 22.24], [7.41, 1.22, 22.22], [-0.56, 8.57, 23.32], [4.4, 6.71, 23.65], [2.14, 6.42, 23.87], [-0.53, 2.2, 23.79], [-1.34, 4.27, 23.9], [4.59, 0.01, 23.98], [6.52, 6.14, 23.95], [3.89, 2.22, 24.08], [1.61, 1.78, 23.87], [6.96, 0.19, 24.27], [1.24, 0.18, 37.75], [4.21, 7.81, 37.75], [7.31, 4.0, 37.84], [-0.33, 6.16, 37.84], [6.54, 6.16, 36.65], [1.96, 6.15, 36.65], [-0.36, 4.55, 35.25], [-0.31, 7.76, 35.25], [5.78, 8.32, 35.24], [4.25, 6.16, 35.24], [1.96, 6.15, 33.87], [6.54, 6.16, 33.87], [1.19, 0.22, 32.54], [4.25, 7.78, 32.54], [7.3, 4.0, 32.54], [-0.33, 6.16, 32.54], [6.54, 6.16, 31.2], [1.96, 6.16, 31.2], [-0.33, 4.53, 29.81], [-0.33, 7.78, 29.82], [5.77, 8.33, 29.85], [4.25, 6.16, 29.88], [1.95, 6.13, 28.52], [6.56, 6.18, 28.55], [1.2, 0.26, 27.16], [4.19, 7.7, 27.18], [7.32, 3.97, 27.07], [-0.32, 6.14, 27.08], [6.51, 6.3, 25.93], [1.99, 6.0, 25.84], [4.3, 4.51, 37.75], [1.15, 3.48, 37.75], [1.2, 8.32, 37.84], [5.78, 1.84, 37.84], [3.49, 1.84, 36.65], [8.08, 1.83, 36.65], [5.76, 0.23, 35.25], [5.8, 3.44, 35.25], [2.72, 3.99, 35.24], [1.19, 1.84, 35.24], [8.07, 1.83, 33.87], [3.48, 1.84, 33.87], [4.25, 4.54, 32.54], [1.19, 3.46, 32.54], [1.19, 8.32, 32.54], [5.78, 1.84, 32.54], [3.49, 1.84, 31.2], [8.07, 1.83, 31.2], [5.78, 0.21, 29.83], [5.8, 3.46, 29.83], [2.72, 4.0, 29.87], [1.17, 1.84, 29.85], [8.09, 1.81, 28.44], [3.48, 1.85, 28.57], [4.3, 4.62, 27.21], [1.21, 3.43, 27.14], [1.19, 8.32, 27.14], [5.83, 1.82, 27.18], [3.61, 2.19, 25.99], [7.93, 1.43, 25.69]], "relaxed_positions_A": [[1.74, 5.12, 7.0], [5.42, 8.01, 6.97], [5.15, 0.82, 6.96], [3.93, 5.14, 7.04], [4.38, 2.93, 7.2], [-1.75, 7.26, 7.22], [6.49, 3.27, 7.35], [2.05, 3.07, 7.29], [-0.43, 5.52, 7.17], [7.31, 1.18, 7.38], [-0.76, 8.55, 8.58], [4.39, 6.61, 8.58], [2.04, 6.4, 8.71], [-0.49, 2.27, 8.87], [-1.5, 4.28, 8.83], [1.5, 8.62, 8.9], [6.6, 6.33, 8.99], [4.02, 2.17, 9.23], [1.69, 2.01, 9.19], [6.79, 0.09, 9.24], [-1.33, 7.4, 10.6], [6.59, 3.25, 10.65], [4.07, 5.61, 10.63], [-0.47, 5.26, 10.73], [1.73, 5.68, 10.83], [7.82, 1.37, 10.81], [2.05, 3.47, 10.9], [0.84, 7.84, 10.97], [0.85, 0.79, 10.99], [4.4, 3.39, 11.05], [3.92, 8.64, 12.36], [7.44, 4.46, 12.44], [-2.33, 6.71, 12.44], [3.78, 1.84, 12.6], [4.58, 6.48, 12.68], [1.53, 2.16, 12.68], [-0.73, 2.48, 12.76], [2.33, 6.25, 12.92], [1.73, 8.5, 12.92], [5.25, 4.33, 13.0], [7.84, 0.94, 14.31], [2.19, 3.52, 14.39], [-0.86, 5.12, 14.39], [0.99, 0.85, 14.47], [-1.73, 7.28, 14.55], [4.38, 2.96, 14.55], [0.47, 7.7, 14.63], [5.12, 7.38, 14.71], [5.64, 1.08, 14.71], [1.33, 5.54, 14.79], [5.38, 4.23, 16.1], [1.33, 2.3, 16.18], [8.17, 2.12, 16.18], [2.58, 6.62, 16.34], [4.58, 0.0, 16.42], [-1.53, 4.32, 16.42], [3.53, 2.02, 16.5], [-2.06, 6.52, 16.66], [4.78, 6.34, 16.66], [0.73, 4.41, 16.74], [4.78, 3.1, 18.05], [0.47, 7.56, 18.13], [0.99, 1.27, 18.14], [5.64, 0.94, 18.21], [7.84, 1.36, 18.29], [1.73, 5.68, 18.29], [5.12, 7.79, 18.38], [6.97, 3.52, 18.45], [3.92, 5.13, 18.46], [-1.73, 7.7, 18.54], [0.87, 4.34, 19.86], [4.37, 0.14, 19.94], [3.8, 2.4, 19.94], [6.85, 6.14, 20.08], [1.54, 2.16, 20.13], [4.59, 6.48, 20.16], [2.33, 6.81, 20.27], [8.45, 1.94, 20.39], [-1.32, 4.18, 20.4], [2.17, -0.0, 20.43], [1.75, 5.26, 21.83], [5.27, 7.83, 21.89], [5.24, 0.81, 21.92], [4.04, 5.21, 21.97], [4.39, 3.0, 22.05], [-1.68, 7.25, 22.04], [6.62, 3.41, 22.16], [2.04, 3.07, 22.14], [-0.43, 5.38, 22.23], [7.39, 1.21, 22.22], [-0.57, 8.59, 23.28], [4.4, 6.72, 23.66], [2.14, 6.4, 23.85], [-0.54, 2.2, 23.77], [-1.35, 4.27, 23.91], [4.59, 0.0, 24.0], [6.55, 6.19, 23.94], [3.91, 2.22, 24.06], [1.6, 1.79, 23.88], [6.97, 0.21, 24.23], [1.26, 0.19, 37.74], [4.23, 7.81, 37.74], [7.33, 4.0, 37.84], [-0.31, 6.16, 37.84], [6.56, 6.17, 36.65], [1.98, 6.16, 36.65], [-0.34, 4.56, 35.24], [-0.29, 7.77, 35.24], [5.8, 8.32, 35.24], [4.27, 6.16, 35.24], [1.98, 6.16, 33.87], [6.56, 6.17, 33.87], [1.21, 0.22, 32.54], [4.27, 7.79, 32.54], [7.32, 4.0, 32.54], [-0.31, 6.16, 32.54], [6.56, 6.17, 31.2], [1.98, 6.16, 31.2], [-0.31, 4.54, 29.82], [-0.32, 7.79, 29.84], [5.79, 8.33, 29.84], [4.26, 6.17, 29.86], [1.96, 6.16, 28.49], [6.58, 6.17, 28.52], [1.2, 0.26, 27.19], [4.22, 7.75, 27.21], [7.33, 3.97, 27.08], [-0.32, 6.17, 27.08], [6.55, 6.34, 25.91], [1.98, 5.98, 25.83], [4.32, 4.51, 37.74], [1.17, 3.49, 37.74], [1.22, 8.32, 37.84], [5.8, 1.84, 37.84], [3.51, 1.84, 36.65], [8.1, 1.84, 36.65], [5.78, 0.24, 35.24], [5.82, 3.45, 35.24], [2.74, 4.0, 35.24], [1.21, 1.84, 35.24], [8.09, 1.84, 33.87], [3.5, 1.85, 33.87], [4.27, 4.54, 32.54], [1.21, 3.46, 32.54], [1.21, 8.33, 32.54], [5.8, 1.84, 32.54], [3.51, 1.84, 31.2], [8.09, 1.84, 31.2], [5.8, 0.22, 29.84], [5.81, 3.47, 29.85], [2.74, 4.01, 29.86], [1.2, 1.85, 29.84], [8.1, 1.83, 28.44], [3.5, 1.85, 28.55], [4.29, 4.63, 27.24], [1.21, 3.47, 27.16], [1.2, 8.34, 27.16], [5.82, 1.83, 27.16], [3.61, 2.21, 25.98], [7.95, 1.48, 25.7]], "largest_force_eV_per_A": 0.067}, "run_times": ["structure search with the learned potential PET-MAD and D3 (160 atoms): 326 s on 16 vCPUs (Intel Xeon).", "r²SCAN+rVV10 potentials and edges of a bulk crystal in our DFT code (40 atoms): 9 s on 16 vCPUs (AMD EPYC).", "HSE06 band edges of a bulk crystal in our DFT code (40 atoms): 12 s on 60 vCPUs (AMD EPYC).", "r²SCAN+rVV10 relaxation of a slab in our DFT code, 7 runs (60 to 160 atoms): 44 to 889 s each on 16 vCPUs (AMD EPYC).", "r²SCAN+rVV10 single point of a slab in our DFT code, 3 runs (160 atoms): 273 to 499 s each on 60 vCPUs (Intel Xeon).", "r²SCAN+rVV10 single point of a slab in our DFT code, 4 runs (60 to 100 atoms): 75 to 164 s each on 16 vCPUs (AMD EPYC, Intel Xeon)."]}